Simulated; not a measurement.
{"formula": "Nb2O3", "space_group": "R-3", "property": "lattice thermal conductivity", "of": {"temperature_K": 300}, "method": {"name": "the phonons' Boltzmann equation with three-phonon, four-phonon and isotope scattering, and wave-like tunnelling between branches, on forces from r²SCAN", "program": "The DFT code, phono3py 4.13 and FourPhonon 1.3, with our own scripts for the force constants", "known_error": "In our test of r²SCAN near 300 K on 44 crystals that are bonded in three dimensions, it lay typically 13% above single crystals' measured values and 50% above polycrystals', and one in ten was off by a factor of 2."}, "notes": ["The conductivity is a mean over directions, for the perfect lattice as it is at 0 K, whether or not that survives to this temperature.", "The force constants were fitted to the forces in 70 randomly displaced supercells, without the long-range forces of Born charges, for which the crystal's gap in r²SCAN is too narrow.", "The strongest bonds set the cubic forces' share, which says little of a loosely held atom.", "The carriers' medians are weighted by the heat that each mode carries, and that of the free path needn't be the product of the other two. These medians follow whichever modes still carry the heat, so more scattering can raise them.", "Branches are counted from the lowest at each wavevector.", "The phonons' mesh has 441 wavevectors, and a listed mode's share of the heat is that of all its equivalent wavevectors together. The modes nearest Γ also stand for the longer waves that the mesh misses, so their shares, and those of the lowest frequencies, depend on the mesh.", "Tunnelling between branches is in the conductivity, and is left out of the shares of the heat and of the medians.", "An element's sites are numbered in the order in which the structure lists them.", "Wavevectors q are in the reciprocal axes of the conventional cell."], "caution": "The crystal's structure or ground state is in some doubt; see the notes after the results.", "values": {"conductivity_W_per_m_K": 13, "conductivity_by_axis_W_per_m_K": {"a": 12, "b": 12, "c": 14}, "isotopically_pure_conductivity_W_per_m_K": 13, "conductivity_in_100_nm_grains_W_per_m_K": 6.2, "conductivity_by_axis_within_one_100_nm_grain_W_per_m_K": {"a": 5.9, "b": 5.9, "c": 6.8}, "frequency_below_which_heat_is_carried_in_100_nm_grains_cm-1": {"50%": 81, "90%": 203}, "percent_of_heat_by_the_lowest_three_branches_in_100_nm_grains": 79, "lattice_thermal_diffusivity_mm2_per_s": 5.5, "isochoric_heat_capacity_MJ_per_m3_K": 2.35, "heat_carriers": {"median_free_path_nm": 110, "median_speed_km_per_s": 3.6, "median_lifetime_ps": 27, "percent_of_heat_capacity_that_carries_half_the_heat": 0.73}, "frequency_below_which_heat_is_carried_cm-1": {"50%": 62, "90%": 130}, "percent_of_heat_by_frequency_cm-1": {"0 to 25": 7, "25 to 50": 30, "50 to 75": 28, "75 to 100": 17, "100 to 125": 7, "125 to 150": 2, "150 to 175": 2, "175 to 200": 2, "200 to 225": 1, "over 225": 4}, "percent_of_heat_by_branch": {"1": 39, "2": 27, "3": 24, "4": 1, "5": 1, "6": 1, "7 to 60": 8}, "modes_that_carry_the_most_heat": [{"branch": 1, "at": "q = (1/7, 0, 0)", "equivalent_wavevectors": 6, "frequency_cm-1": 21, "speed_km_per_s": 3.7, "lifetime_ps": 190, "percent_of_heat": 7.0}, {"branch": 3, "at": "q = (1/7, 0, 0)", "equivalent_wavevectors": 6, "frequency_cm-1": 45, "speed_km_per_s": 6.6, "lifetime_ps": 56, "percent_of_heat": 6.6}, {"branch": 1, "at": "q = (0, 1/7, 1/3)", "equivalent_wavevectors": 6, "frequency_cm-1": 34, "speed_km_per_s": 3.6, "lifetime_ps": 92, "percent_of_heat": 3.2}, {"branch": 2, "at": "q = (1/7, 0, 1/3)", "equivalent_wavevectors": 6, "frequency_cm-1": 37, "speed_km_per_s": 4.0, "lifetime_ps": 73, "percent_of_heat": 3.0}, {"branch": 3, "at": "q = (0, 1/7, 1/3)", "equivalent_wavevectors": 6, "frequency_cm-1": 65, "speed_km_per_s": 6.1, "lifetime_ps": 27, "percent_of_heat": 2.6}, {"branch": 1, "at": "q = (1/7, 0, 1/3)", "equivalent_wavevectors": 6, "frequency_cm-1": 30, "speed_km_per_s": 3.3, "lifetime_ps": 91, "percent_of_heat": 2.6}, {"branch": 3, "at": "q = (0, 0, 1/3)", "equivalent_wavevectors": 2, "frequency_cm-1": 49, "speed_km_per_s": 6.2, "lifetime_ps": 57, "percent_of_heat": 2.6}, {"branch": 2, "at": "q = (1/7, 0, 0)", "equivalent_wavevectors": 6, "frequency_cm-1": 27, "speed_km_per_s": 4.5, "lifetime_ps": 43, "percent_of_heat": 2.3}], "heat_capacity_weighted_anharmonic_linewidth_percent_of_frequency": 0.83, "cubic_forces_at_classical_thermal_displacements_percent_of_harmonic": 13, "four_phonon_percent_of_heat_carrying_phonons_scattering": 2, "tunnelling_percent_of_conductivity": 2}, "structure": {"cell": {"a": 8.07, "c": 14.524}, "sites": [["Nb", "6c", 0, 0, 0.2218], ["Nb", "18f", 0.0204, 0.2087, 0.4225], ["O", "18f", 0.0228, 0.202, 0.6757], ["O", "18f", 0.0814, 0.2402, 0.1636]], "relaxed_in": "r²SCAN", "starting_structure": "a guess, made by putting other elements into another crystal's structure, and relaxing or resizing it with learned potentials"}, "ground_state": {"method": "r²SCAN", "program": "dft", "energy_above_hull_meV_per_atom": 0, "magnetic_order": "none"}, "notes_on_the_results": {"notes": ["The conductivity would be 2% higher without four-phonon scattering, and unchanged in the relaxation-time approximation.", "Our own correction for the longest sound waves, which phono3py's mesh samples poorly, gives 15% of the conductivity.", "The grains' walls are taken to scatter every phonon. The conductivity in grains includes 0.23 W/(m K) of tunnelling, which was calculated again with the walls' scattering added to the modes' widths. The values by axis within one grain include tunnelling.", "By the fitted force constants, the lowest optical mode at Γ is 138 cm⁻¹, moving the atoms mostly perpendicular to c, with 77% of its kinetic energy on Nb (67% on Nb2) and 23% on O (21% on O2); and the lowest mode of the waves that double the cell, at q = (1/2, 0, 1/2), is 59 cm⁻¹, moving the atoms mostly perpendicular to c, with 83% of its kinetic energy on Nb (63% on Nb2 and 20% on Nb1) and 17% on O. A mode can be low because its atoms are heavy, so these shares needn't show which atom is held most loosely.", "A separate calculation of its harmonic spectrum, by frozen waves, found no imaginary mode at its own wavevectors.", "The remaining notes are on the crystal's structure and ground state.", "In r²SCAN, a gap as narrow as this crystal's is often half the real one, or less."]}, "run_times": {"this_property": ["Drawing of randomly displaced supercells: 2 s on 4 vCPUs (Intel Xeon).", "r²SCAN single point, 74 runs: from 32 s (80 atoms, 16 k-points) to 2.6 min (100 atoms, 40 k-points) on 16 vCPUs, summing to 79 min.", "phono3py and FourPhonon, phonon Boltzmann transport with three-phonon scattering and randomly sampled four-phonon processes, after a fit of force constants to given forces (20 atoms, 441 three-phonon q-points): 7.3 min on 16 vCPUs (AMD EPYC).", "Together these used 23 vCPU-hours."]}}